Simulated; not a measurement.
{"material": "amorphous La₆₂Al₂₂Si₁₆ oxide", "family": "silicate, aluminate and oxynitride glasses", "design": {"Al": 22, "Mg": 0, "Sr": 0, "La": 62, "Y": 0, "Sc": 0, "Ta": 0, "Ti": 0, "nitrogen": 0}, "nominal_atomic_percent": {"La": 24.03, "Al": 8.53, "Si": 6.2, "O": 61.24}, "method": "One small cell of this glass, which a learned potential quenched from the melt. r²SCAN in the DFT code relaxed the atoms without spin, in a cell whose volume the potential had set, and HSE06 was run on the result. A gap lies between a cell's highest filled and lowest empty levels at Γ, so tail and defect states count. The formation energy is from the elements' crystals and O₂ and N₂ molecules, with no correction. The quench is many orders of magnitude faster than any real melt's, and the glass has no hydrogen or pores, so a deposited film may be denser or lighter. This composition may crystallise or unmix when it is really melted.", "check_against_measurements": "None of these values has been checked against measurements.", "atoms_in_the_cell": {"Al": 7, "La": 19, "O": 49, "Si": 5}, "shows_crystalline_order": false, "formation_energy_ev_per_atom": -3.459, "r2scan_gap_ev": 4.284, "hse06_gap_ev": 5.321, "relaxation": {"converged": true, "steps": 8, "energy_change_ev": -0.114, "largest_force_left_ev_per_angstrom": 0.026}, "structure_from_the_learned_potential": {"cubic_cell_side_angstrom": 10.692, "positions_angstrom": {"Al": [[4.58, 5.179, 2.136], [7.526, 4.567, 3.698], [3.409, 6.273, 4.889], [3.127, 7.728, 1.579], [7.742, 3.425, 9.071], [8.014, 5.394, 6.539], [1.139, 8.335, 5.377]], "La": [[10.644, 5.886, 3.503], [0.073, 9.824, 2.794], [4.251, 10.206, 3.988], [5.488, 8.161, 6.725], [9.722, 2.683, 1.283], [8.915, 6.193, 10.213], [6.202, 2.483, 1.025], [1.189, 4.945, 7.24], [6.293, 1.061, 7.304], [6.838, 7.836, 2.814], [2.505, 2.036, 10.331], [4.768, 4.5, 8.416], [9.617, 2.621, 5.334], [1.745, 5.267, 0.295], [2.383, 0.226, 6.905], [8.184, 9.786, 10.35], [0.842, 8.844, 9.347], [8.94, 9.023, 6.784], [4.686, 3.334, 4.86]], "O": [[10.362, 5.1, 1.219], [3.572, 5.077, 3.586], [10.432, 9.614, 0.597], [2.037, 9.655, 4.641], [6.165, 2.65, 9.211], [2.972, 1.854, 3.951], [10.334, 8.183, 4.445], [4.563, 10.432, 6.295], [4.404, 7.71, 4.667], [7.113, 4.292, 5.413], [4.883, 9.171, 10.223], [8.182, 0.68, 5.62], [8.71, 3.359, 3.292], [6.192, 1.272, 3.955], [1.588, 2.87, 1.777], [5.761, 9.853, 1.928], [8.268, 6.103, 3.421], [1.732, 6.662, 5.367], [0.543, 6.058, 9.157], [7.553, 4.939, 8.201], [5.07, 6.853, 8.906], [9.848, 0.092, 8.552], [3.23, 9.501, 1.643], [4.488, 2.532, 6.936], [4.156, 4.221, 0.721], [4.671, 6.913, 1.841], [8.008, 1.271, 0.492], [9.715, 4.924, 6.206], [1.017, 3.713, 4.346], [8.044, 3.949, 0.015], [3.3, 8.586, 8.131], [8.746, 2.402, 8.04], [3.907, 5.3, 6.304], [6.668, 9.453, 4.69], [7.883, 7.773, 0.816], [9.276, 8.15, 8.923], [2.905, 7.469, 10.489], [0.091, 2.37, 9.797], [2.098, 0.234, 9.114], [1.675, 7.003, 2.162], [0.704, 9.016, 6.93], [7.589, 7.086, 6.391], [4.431, 0.931, 0.525], [6.047, 4.375, 2.757], [0.299, 1.423, 3.462], [0.497, 2.061, 7.168], [8.493, 10.455, 3.114], [2.56, 4.013, 8.973], [6.971, 9.715, 7.97]], "Si": [[4.051, 7.989, 9.414], [7.407, 0.176, 4.232], [10.197, 1.666, 8.445], [4.589, 10.058, 0.859], [1.567, 2.488, 3.389]]}}, "structure_relaxed_by_dft": {"cubic_cell_side_angstrom": 10.692, "positions_angstrom": {"Al": [[4.58, 5.154, 2.117], [7.516, 4.564, 3.7], [3.427, 6.284, 4.879], [3.116, 7.721, 1.591], [7.734, 3.414, 9.087], [8.011, 5.385, 6.536], [1.158, 8.336, 5.391]], "La": [[10.61, 5.886, 3.553], [0.078, 9.803, 2.8], [4.265, 10.169, 3.979], [5.461, 8.143, 6.754], [9.727, 2.666, 1.289], [8.909, 6.187, 10.206], [6.193, 2.455, 1.044], [1.179, 4.955, 7.254], [6.272, 1.044, 7.283], [6.84, 7.826, 2.803], [2.498, 2.039, 10.308], [4.767, 4.491, 8.416], [9.594, 2.615, 5.322], [1.718, 5.267, 0.293], [2.353, 0.357, 6.779], [8.233, 9.817, 10.361], [0.887, 8.926, 9.318], [8.944, 8.986, 6.774], [4.676, 3.336, 4.869]], "O": [[10.365, 5.091, 1.239], [3.585, 5.08, 3.582], [10.512, 9.797, 0.578], [2.03, 9.648, 4.616], [6.151, 2.648, 9.188], [2.957, 1.835, 3.993], [10.333, 8.16, 4.484], [4.535, 10.412, 6.289], [4.404, 7.729, 4.64], [7.115, 4.25, 5.42], [4.836, 9.159, 10.186], [8.186, 0.648, 5.625], [8.713, 3.377, 3.283], [6.195, 1.258, 3.981], [1.585, 2.804, 1.797], [5.811, 9.87, 1.859], [8.238, 6.117, 3.49], [1.753, 6.663, 5.375], [0.503, 6.027, 9.158], [7.567, 4.923, 8.203], [5.079, 6.81, 8.962], [9.896, 0.123, 8.536], [3.26, 9.487, 1.648], [4.384, 2.503, 6.934], [4.164, 4.183, 0.71], [4.659, 6.893, 1.833], [7.992, 1.282, 0.51], [9.716, 4.949, 6.154], [1.01, 3.718, 4.342], [8.038, 3.946, 0.028], [3.276, 8.47, 8.112], [8.741, 2.408, 8.053], [3.975, 5.329, 6.288], [6.649, 9.437, 4.673], [8.026, 7.804, 0.882], [9.324, 8.175, 8.955], [2.872, 7.456, 10.503], [0.098, 2.397, 9.801], [2.152, 0.296, 9.012], [1.637, 7.058, 2.185], [0.716, 9.056, 6.92], [7.57, 7.07, 6.415], [4.405, 0.922, 0.501], [6.046, 4.361, 2.753], [0.301, 1.394, 3.554], [0.488, 2.135, 7.167], [8.488, 10.449, 3.112], [2.555, 4.059, 8.974], [6.966, 9.718, 7.957]], "Si": [[4.028, 7.935, 9.423], [7.403, 0.15, 4.243], [10.201, 1.701, 8.444], [4.596, 10.048, 0.827], [1.555, 2.468, 3.418]]}}, "run_times": ["a learned potential's quench at 7 K/ps in LAMMPS, 4 melts to a run, 4 runs (400 atoms): 2,825 to 2,865 s each on 4 vCPUs (AMD EPYC).", "a learned potential's quench of 6 small cells in LAMMPS (80 atoms): 199 s on 4 vCPUs (AMD EPYC).", "r²SCAN relaxation, 6 runs (80 atoms): 41 to 93 s each on 16 vCPUs (Intel Xeon).", "r²SCAN single point, 6 runs (80 atoms): 11 to 22 s each on 16 vCPUs (AMD EPYC, Intel Xeon).", "HSE06 single point, 6 runs (80 atoms): 14 to 39 s each on 16 vCPUs (AMD EPYC, Intel Xeon)."]}